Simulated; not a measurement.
{"property": "segregation of a dopant, solute or vacancy to a planar fault", "host": "W", "host_structure": "bcc", "fault": "top of the slip by 1/2[1 1 -1] on (1 1 2)", "guest": "La on a site of W", "series": ["Guests on sites of W at the top of the slip by 1/2[1 1 -1] on (1 1 2) in bcc W"], "definition": "A segregation energy is that of the cell with the guest at a site, less that with it at the reference, 11.1 Å from the fault's middle. A negative one means that the fault binds the guest. The crystal has slipped by 0.43 of the vector, where its energy is highest, so a negative one lowers the barrier to slip.", "method": "r²SCAN, with plane waves and PAW, in a fixed periodic cell of 102 sites, in which the faults lie 22 Å apart and the guest 9.0 Å from its images. The learned potential PET-MAD, which knows no charge, relaxed 15 starts, with the guest or its neighbours pushed off each site. r²SCAN relaxed every atom, from each ideal site, keeping each start's symmetry, with each atomic plane's centre held sideways. The plane waves faded out smoothly about a cutoff of 330 eV, with Gaussian smearing of 0.2 eV, and energies are taken to zero width. It was relaxed on 4×4×1 k-points, and its energy is on 7×7×2. The DFT code's search for lower electronic states ran on each final structure, on the coarser mesh, and included magnetic ones. PBEsol and RPBE repeated the main sites as single points on r²SCAN's structures, at 330 and 330 eV. The structures were scaled by 0.995 for PBEsol and 1.009 for RPBE, which brings the pure host to that functional's own volume. There is no spin–orbit coupling, and no vibration or temperature. Neighbours are listed out to 3.35 Å, or to 1.22 times the nearest one's distance if that is more.", "known_errors": "These segregation energies haven't been checked against measurements. Wider or longer cells, or denser k-meshes, moved the energies of ten substitutional solutes in nonmagnetic elemental metals by 0.005 eV (5%) on average, and at most by 0.02. Larger cells weren't tried in compounds. A search with three times the starts and no symmetry changed one of 13 cases drawn at random, none of them an interstitial, by over 0.01 eV. That was Ni in TiN, by 0.06, which can leave its site in several directions. A metal's expansion is an estimate, corrected by the finer mesh's stress and a guessed stiffness, and can differ by 0.05 Å from its relaxed structure's.", "segregation_energy_on_the_site_nearest_the_fault's_middle_eV": {"r2SCAN": -1.982, "PBEsol": -1.664, "RPBE": -1.738}, "agreement": "The methods agree on the sign. They span 0.318, or 18% of their mean size.", "sites": [{"height_ang": -0.75, "segregation_energy_eV": {"r2SCAN": -1.982, "PBEsol": -1.664, "RPBE": -1.738}, "r2SCAN": {"without_the_guest": {"neighbours_ang": "2 W at 2.713, 5 W at 2.743, 1 W at 2.869, 3 W at 3.168", "bader_charge_e": -0.03}, "neighbours_ang": "1 W at 2.781, 1 W at 2.787, 1 W at 2.825, 2 W at 2.910, 2 W at 2.969, 1 W at 3.014, 2 W at 3.303, 1 W at 3.341, 1 W at 3.349", "move_off_the_site_ang": 0.2, "bader_charge_e": 0.67, "segregation_on_the_coarser_mesh_eV": -2.027}}, {"height_ang": -2.04, "segregation_energy_eV": {"r2SCAN": -0.806, "PBEsol": -0.653, "RPBE": -0.685}, "r2SCAN": {"without_the_guest": {"neighbours_ang": "1 W at 2.736, 4 W at 2.743, 2 W at 2.747, 1 W at 2.869, 1 W at 3.162, 4 W at 3.169", "bader_charge_e": 0.03}, "neighbours_ang": "1 W at 2.788, 1 W at 2.793, 1 W at 2.799, 1 W at 2.825, 1 W at 2.843, 2 W at 2.902, 1 W at 2.981, 1 W at 3.197, 1 W at 3.203, 2 W at 3.300, 1 W at 3.366, 1 W at 3.398", "move_off_the_site_ang": 0.21, "bader_charge_e": 0.53, "segregation_on_the_coarser_mesh_eV": -0.856}}, {"height_ang": -3.34, "segregation_energy_eV": {"r2SCAN": -0.24}, "r2SCAN": {"without_the_guest": {"neighbours_ang": "1 W at 2.732, 2 W at 2.738, 5 W at 2.745, 1 W at 3.158, 2 W at 3.163, 3 W at 3.170", "bader_charge_e": 0.01}, "neighbours_ang": "1 W at 2.743, 2 W at 2.771, 1 W at 2.787, 1 W at 2.798, 2 W at 2.814, 1 W at 2.832, 2 W at 3.234, 1 W at 3.238, 2 W at 3.244, 1 W at 3.273", "move_off_the_site_ang": 0.06, "bader_charge_e": 0.4, "segregation_on_the_coarser_mesh_eV": -0.278}}, {"height_ang": -9.8, "segregation_energy_eV": {"r2SCAN": 0.006}, "r2SCAN": {"without_the_guest": {"neighbours_ang": "8 W at 2.744, 6 W at 3.169", "bader_charge_e": 0.0}, "neighbours_ang": "2 W at 2.786, 5 W at 2.798, 1 W at 2.802, 4 W at 3.235, 2 W at 3.246", "move_off_the_site_ang": 0.0, "bader_charge_e": 0.44, "segregation_on_the_coarser_mesh_eV": -0.005}}, {"height_ang": -11.09, "role": "the reference", "stands_at_eV": 0.0, "r2SCAN": {"without_the_guest": {"neighbours_ang": "8 W at 2.744, 6 W at 3.169", "bader_charge_e": 0.0}, "neighbours_ang": "2 W at 2.785, 6 W at 2.798, 4 W at 3.236, 2 W at 3.246", "move_off_the_site_ang": 0.0, "bader_charge_e": 0.44}}], "relaxation_volume_at_the_reference_from_the_cell's_pressure_r2SCAN_ang3": 7.8, "clean_fault_r2SCAN": {"energy_mJ_per_m2": 2019, "expansion_along_the_normal_ang": 0.19, "volume_for_each_site_ang3": 16.05}, "perfect_crystal_r2SCAN": {"space_group": "Im-3m (229)", "unstrained_cell_to_which_the_indices_refer": {"a_ang": 3.169, "b_ang": 3.169, "c_ang": 3.169, "alpha": 90.0, "beta": 90.0, "gamma": 90.0}, "bulk_modulus_at_fixed_shape_and_sites_GPa": 319}, "structures_r2SCAN": {"about": "The atoms are those nearest the guest, in Å from it, with z along the fault's normal.", "cell_ang": [[0.0, -8.963, 0.0], [8.233, 4.482, 0.0], [0.65, -2.241, 22.181]], "at_a_height_of_-0.75_ang": ["La 0.000 0.000 0.000", "W -0.256 2.393 1.394", "W -0.250 -2.398 1.398", "W 0.684 -0.004 2.741", "W -0.913 2.294 -1.539", "W -0.915 -2.298 -1.536", "W 0.956 -0.003 -2.811", "W -2.961 -0.005 -0.217", "W 3.006 -0.003 -0.222", "W 1.893 2.237 -1.525", "W 1.890 -2.240 -1.523", "W -1.824 -0.002 -2.800", "W -2.064 -0.003 2.637", "W 2.512 2.271 1.311", "W 2.510 -2.272 1.313", "W -2.955 -2.250 1.314", "W -2.964 2.243 1.314", "W 3.418 -0.001 2.581", "W 0.061 4.480 -0.240", "W -3.625 2.234 -1.509", "W -3.627 -2.240 -1.511", "W 3.717 -0.003 -2.810", "W 0.032 2.235 -4.091", "W 0.031 -2.239 -4.090", "W -1.157 2.252 3.937", "W -1.157 -2.256 3.938", "W 1.609 2.242 3.930", "W 1.609 -2.248 3.932"], "at_the_reference": ["La 0.000 0.000 0.000", "W 2.785 0.000 0.002", "W -2.785 0.000 -0.002", "W 0.940 2.281 1.317", "W -0.940 -2.281 -1.317", "W 0.940 -2.281 1.319", "W -0.940 2.281 -1.319", "W 0.930 0.001 -2.641", "W -0.930 -0.001 2.641", "W 1.863 2.286 -1.330", "W -1.863 -2.286 1.330", "W 1.863 -2.287 -1.331", "W -1.863 2.287 1.331", "W 1.866 0.000 2.656", "W -1.866 0.000 -2.656", "W 0.000 4.482 0.000", "W 3.667 -2.241 1.309", "W -3.667 2.241 -1.309", "W 3.667 2.241 1.308", "W -3.667 -2.241 -1.308", "W -3.667 0.001 2.602", "W 3.667 -0.001 -2.602", "W -0.002 -2.248 -3.902", "W 0.002 2.248 3.902", "W -0.002 2.249 -3.903", "W 0.002 -2.249 3.903"]}, "run_times": ["r²SCAN relaxation of the perfect crystal, in the DFT code (1 atoms): 11 s on 8 vCPUs (AMD EPYC).", "r²SCAN single points of the perfect crystal, in the DFT code (17 atoms): 306 s on 8 vCPUs (AMD EPYC).", "r²SCAN relaxations and single points along a slip, in the DFT code, 2 runs (17 atoms): 165 to 1,400 s each on 16 vCPUs (AMD EPYC).", "a search of a guest's sites and forms on the learned potential PET-MAD (102 atoms): 49 s on 16 vCPUs (AMD EPYC).", "r²SCAN runs of the wide cell without a guest, in the DFT code, 2 runs (102 atoms): 207 to 457 s each on 16 vCPUs (AMD EPYC).", "r²SCAN relaxation and single point of a guest at one site, in the DFT code, 5 runs (102 atoms): 1,048 to 2,218 s each on 16 vCPUs (AMD EPYC, AMD EPYC 9755, Intel Xeon).", "PBEsol search for the perfect crystal's volume, in the DFT code (1 atoms): 5 s on 8 vCPUs (AMD EPYC).", "PBEsol single points on r²SCAN's structures, in the DFT code, 3 runs (102 atoms): 1,094 to 1,318 s each on 16 vCPUs (Intel Xeon).", "RPBE search for the perfect crystal's volume, in the DFT code (1 atoms): 5 s on 8 vCPUs (AMD EPYC).", "RPBE single points on r²SCAN's structures, in the DFT code, 3 runs (102 atoms): 764 to 923 s each on 16 vCPUs (AMD EPYC 9755, Intel Xeon 6975P-C)."]}